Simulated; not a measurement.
{"title": "Diffusion of Al through ordered TiTaN₂, as an interstitial", "series": ["Al in conducting nitrides, between the sites", "Guests in ordered TiTaN₂, between the sites"], "method": "Plane-wave PAW DFT in our DFT code, in a neutral periodic cell of the ideal crystal, of fixed size, at 0 K, with no zero-point energy or spin–orbit coupling. The learned potential PET-OMat-S 1.0 proposed starting structures, and gives none of the values. r²SCAN relaxed them with quicker settings: a 2×2×2 k-mesh, a smearing of 0.2 eV, coarser grids, larger cores for a host's late metals, and plane waves that fade out around 390 eV. r²SCAN's energies are single points at those structures, on a 6×6×6 mesh (interpolated from a coarser one) with that cutoff at 510 eV and a search for lower electronic and magnetic states, and are extrapolated from a smearing of 0.1 eV to none. PBEsol, RPBE and optB86b-vdW gave single points on the coarse mesh, with spin only where r²SCAN has moments and with those structures stretched to each one's own lattice, and take r²SCAN's correction for the mesh. HSE06 did likewise at r²SCAN's lattice, for r²SCAN's lowest form and highest saddle alone, though a hybrid on so coarse a mesh is unreliable in a conductor. Tantalum has 13 valence electrons.", "search": "The potential found 21 forms and tried 99 paths between them. r²SCAN then made 34 relaxations, screened the saddles that could matter by single points, and made 19 climbing-image elastic bands, from bent starts. No saddle's vibrations were calculated. The search lets the guest push out a host atom that stays near, but adds no other defect to the ideal crystal. This is diffusion through the perfect lattice, while in a real film grain boundaries are often much faster.", "definitions": "The migration barrier is the highest saddle of the lowest path found on which the guest can travel without end, over the defect's lowest form. The highest saddle over the guest's own element is the solution energy plus the barrier. The guest comes from face-centred cubic Al. A relaxation volume is by how much the defect would swell the crystal at a fixed shape (which the bulk modulus also assumes), and directions are on the conventional cell's three axes.", "known_errors": "Interstitials' barriers in compounds haven't been checked against measurements. In tests, a final mesh 1.6 times as dense moved 9 barriers by 0.01 eV on average (0.4% of their size, and 0.03 eV at most), and 21 vacancies' formation energies by 0.03 eV on average (1.4% of their size, and 0.13 eV at most). Cells of twice the size moved 14 barriers by 0.09 eV on average (3.0% of their size, and 0.39 eV at most), and 12 vacancies' formation energies by 0.07 eV on average (2.3% of their size, and 0.29 eV at most). VASP in our DFT code's place moved 7 barriers by 0.01 eV on average (0.3% of their size, and 0.02 eV at most), and 4 vacancies' formation energies by 0.01 eV on average (0.3% of their size, and 0.02 eV at most). The search can miss a lower path or form. Of 53 routes that a test searched again, twice as hard and with other potentials, 4 ended with a saddle or a resting form over 0.1 eV lower, and 2 with one that much higher, by up to 23% of the barrier. ", "host": {"name": "ordered TiTaN₂", "structure": "rock salt with its two metals in the γ-LiFeO₂ order, as a model of the random alloy", "space_group": "I4_1/amd (141)", "r²SCAN lattice constants, Å": [4.319, 4.319, 8.647], "r²SCAN bulk modulus, GPa": 322, "supercell": "128 sites, at least 12.22 Å from their images", "formation energy, eV per atom": {"r²SCAN": -1.5, "PBEsol": -1.53, "RPBE": -1.12, "optB86b-vdW": -1.53}, "r²SCAN mean Bader charges, e": {"Ti": 1.74, "Ta": 2.06, "N": -1.9}}, "values": {"migration barrier, eV": {"r²SCAN": 0.96, "PBEsol": 0.88, "RPBE": 0.79, "optB86b-vdW": 0.87, "HSE06": 0.82}, "solution energy, eV": {"r²SCAN": 7.63, "PBEsol": 8.29, "RPBE": 7.65, "optB86b-vdW": 7.88}, "highest saddle over the guest's own element, eV": {"r²SCAN": 8.58, "PBEsol": 9.17, "RPBE": 8.44, "optB86b-vdW": 8.75}, "directions": "That barrier is for travel along [1 0 0] or any equivalent.", "migration barrier in all three dimensions, eV": {"r²SCAN": 1.11, "PBEsol": 0.9, "RPBE": 0.93, "optB86b-vdW": 0.93}, "agreement": "r²SCAN, PBEsol, RPBE and optB86b-vdW put the migration barrier from 0.79 to 0.96 eV, a spread of 18% of r²SCAN's value."}, "rates": {"about": "Each is log₁₀ of a rate in s⁻¹, as ν exp(−E/kT) with that functional's energy. ν is 5.9 THz, the frequency in a sine-shaped well of the limiting hop's r²SCAN height, length and mass. That leaves out the entropy and the number of equivalent hops, which can add two or more decades, and an error of 0.1 eV is 0.75 decades at 400 °C.", "one interstitial's passages over the highest saddle": {"100 °C": {"r²SCAN": -0.2, "PBEsol": 0.9, "RPBE": 2.1, "optB86b-vdW": 1.0}, "400 °C": {"r²SCAN": 5.6, "PBEsol": 6.2, "RPBE": 6.8, "optB86b-vdW": 6.3}, "800 °C": {"r²SCAN": 8.3, "PBEsol": 8.6, "RPBE": 9.1, "optB86b-vdW": 8.7}}}, "the lowest form, in r²SCAN": {"form": "The guest lies off the sites, 1.8 Å from the nearest.", "guest's nearest atoms' distances, Å": {"N": [1.79, 1.79, 1.82, 1.82], "Ti": [2.32, 2.32]}, "guest's Bader charge, e": 2.44, "guest's Bader volume, Å³": 2.9, "guest's moment, μB": 0.0, "relaxation volume, Å³": 20.0, "atoms around the guest (x y z from it, Å)": "N 1.08 -0.94 -1.07; N -1.08 -0.94 1.07; N 1.02 1.10 1.03; N -1.02 1.10 -1.03; Ti 1.39 -1.23 1.38; Ti -1.39 -1.23 -1.38; Ta -1.34 1.45 1.35; Ta 1.34 1.45 -1.35"}, "the highest saddle, in r²SCAN": {"on a hop in which": "an atom of Ti moves 1.38 Å and the guest moves 1.37 Å", "guest's nearest atoms' distances, Å": {"N": [1.77, 1.8, 1.87], "Ti": [2.2]}, "guest's Bader charge, e": 2.39, "guest's Bader volume, Å³": 3.4, "guest's moment, μB": 0.0, "relaxation volume, Å³": 20.8, "atoms around the guest (x y z from it, Å)": "N 0.71 0.39 1.57; N -1.58 0.37 -0.76; N 0.72 -1.54 -0.78; Ti 1.50 0.41 -1.55; Ta -1.72 0.49 1.66; N -1.35 -1.63 1.30; N 0.77 2.26 -0.81; Ti 0.80 -1.97 1.51; Ta -1.57 -1.93 -0.90; Ti 0.77 2.61 1.31; Ta -1.40 2.62 -0.82; N -1.42 2.53 1.40; N 0.65 0.38 -3.24; N 3.22 0.38 -0.76; Ta 2.98 0.40 1.42; Ti -1.49 0.38 -2.99"}, "path": {"about": "Energies here are r²SCAN's with the quicker settings, over form A, which is the lowest with the final ones. These hops can be repeated without end, and each round advances the guest by 2.16 Å along [1 0 0] on average.", "forms": {"A": {"energy, eV": 0.0, "form": "The guest lies off the sites, 1.8 Å from the nearest."}, "B": {"energy, eV": 0.78, "form": "The guest is on a site of Ti, 0.59 Å from its centre. Empty or shared site: Ti (3.6 Å from the guest). An atom of Ti (2.3 Å from the guest) lies off the sites, 1.9 Å from an atom of N. An atom of Ti (4.5 Å from the guest) lies off the sites, 1.89 Å from an atom of N."}}, "hops": [{"from": "A", "to": "B", "in which": "an atom of Ti moves 1.38 Å and the guest moves 1.37 Å", "top, eV": 0.97}, {"from": "B", "to": "A", "in which": "an atom of Ti moves 1.38 Å and the guest moves 1.37 Å", "top, eV": 0.97}]}, "run_times": ["r²SCAN relaxation of the perfect supercell, in our DFT code (128 atoms): 82 s on 16 vCPUs (AMD EPYC).", "r²SCAN single points at the full cutoff, on the fine mesh with a search for lower electronic states, and on the coarse mesh, in our DFT code, 4 runs (128 to 129 atoms): 547 to 733 s each on 32 vCPUs (AMD EPYC, Intel Xeon).", "single points in PBEsol, RPBE, optB86b-vdW, in our DFT code, 2 runs (128 to 129 atoms): 118 to 372 s each on 8 vCPUs (AMD EPYC).", "relaxations of a reference crystal or molecule in each functional, in our DFT code, 10 runs (1 to 8 atoms): 4 to 110 s each on 8 vCPUs (AMD EPYC).", "a search for forms and paths with the learned potential PET-OMat-S 1.0, which only proposes structures (129 atoms): 3,753 s on 8 vCPUs (AMD EPYC).", "a stretch of the search for the lowest path, which is many r²SCAN relaxations and elastic bands, in our DFT code, 8 runs (129 atoms): 1,204 to 4,438 s each on 16 vCPUs (AMD EPYC).", "single points in HSE06, in our DFT code (129 atoms): 51 s on one H200."]}